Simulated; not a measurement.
{"property": "structure and energy of a dislocation's core", "host": "InAs", "host_structure": "zinc-blende", "dislocation": "perfect screw dislocation", "burgers_vector": "1/2⟨110⟩, 4.32 Å long", "line": "⟨110⟩", "form": "glide set, reconstructed with a double period", "series": "The perfect screw dislocation by host and by form, and the dislocations of InAs.", "cell": "A periodic cell of 288 atoms, 8.6 Å long along the line, has two straight dislocations of opposite sign. Each lies 21 Å from the nearest other, and the cell was strained to cancel its mean stress, except along the line. They were begun undissociated, and the cell is too small for widely split partials.", "method": "Plane-wave PAW DFT, at 0 K, with no vibrations or spin–orbit coupling. Every run has a cutoff of 330 eV (the middle of its fade, and below the program's default for many elements), with the DFT code's larger frozen core for As, and Gaussian smearing of 0.01 eV. r²SCAN relaxed the structures, at its own lattice. The values in HSE06 and LAK are single points on those, scaled for LAK to its own volume. Each supercell's energy follows the DFT code's search for lower electronic states, magnetic ones included. Forces are under 0.005 eV/Å on a 1×1×2 k-mesh that is shifted by a quarter step. The final energies and bands are on Γ-centred meshes, of 1×1×6 in r²SCAN and LAK, and 1×1×4 in HSE06.", "search": "Classical potentials, fitted to other crystals of this sort or to this one, relaxed 7580 starts from elasticity, some after heating. DFT relaxed 2 of their low or well-known forms. It also relaxed 3 from further searches in this crystal or its relatives, by DFT or with a potential's help. The learned potential PET-MAD then relaxed 320 random leaps from the lowest, and DFT relaxed 1 of its other forms. Only neutral, stoichiometric cells of this period were tried.", "definition": "Energies are for each Å of one dislocation, as the mean of the two. The excess is over the same atoms in the perfect crystal, and depends on this cell. The core's energy is that less the array's anisotropic elastic energy, such that a lone dipole of width d along x has 2 E_core + 2 K ln(d/b). So it depends on the choice of b as the core's radius. The excess volume is the cell's over the crystal's for the same atoms, at the crystal's length along the line. Forms are compared by the core's energy, with r²SCAN's elastic energies in every method.", "known_errors": "This kind of calculation missed its check against measurements. Only 4 of 11 HSE06 level depths were within a factor of 1.5 (median error 61%), and those of partials in CdTe, ZnSe and GaN, which charge each other in these cells, were 680–850% too deep. r²SCAN matched 9 of 11 imaged forms, no better than guessing, missing AlN's edge and GaN's mixed core. Two spacings in CdTe were 1% and 11% too wide. Energies and bond lengths are unchecked. For the lowest forms of 12 partials and Lomer dislocations, a cell with 1.8 times the atoms changed the core's energy by 0.005 eV/Å (2%) on average, and the array's HSE06 gap by 0.05 eV (5%). Split and metallic cores can change several times as much. In 19 random cases, twice as many leaps from another seed found a lower form twice, by up to 0.015 eV/Å (4%), and once missed the first search's, by 0.07 eV/Å (12%). In 58 tests of r²SCAN, PBEsol and RPBE on small cells, these settings gave forces within 0.5% of those at 600 eV with the default cores.", "doubts": ["Some of these results are doubtful; see the notes after them."], "excess_energy_eV_per_ang": {"r²SCAN": 0.604, "HSE06": 0.624, "LAK": 0.644}, "in_r²SCAN": {"core_energy_eV_per_ang": 0.329, "elastic_energy_eV_per_ang": 0.275, "prefactor_K_eV_per_ang": 0.249, "excess_volume_ang3_per_ang": 2.2, "crystal": {"lattice_ang": {"a": 6.11}, "stiffness_GPa": {"C11": 83, "C12": 45, "C44": 38}}}, "forms": {"energy_over_r²SCAN's_lowest_form_eV_per_ang": {"a bonding from a further search, split or spread over 9 Å": {"r²SCAN": 0.0, "HSE06": 0.0, "LAK": 0.0}, "shuffle set, in the middle of a six-membered ring (rings as seen along the line)": {"r²SCAN": 0.008}, "glide set, reconstructed with a double period": {"LAK": 0.009}}}, "Kohn_Sham_levels": {"about": "In eV above the perfect crystal's valence edge, as the potential at the atoms farthest from the cores places it, and at the mesh's k-points. They include the shifts from the array's strain. Where has_gap is false, bands overlap or are partly filled. bands has up to four filled and four empty ones that reach into the gap (in a magnetic cell each is one spin's), each as its lowest and highest level, its filling, and at its end nearest mid-gap its shares within 2.3 bonds of each core (where an even spread gives 0.11).", "r²SCAN": {"crystal's_gap": 0.08, "highest_filled_level": 0.04, "lowest_empty_level": 0.2, "has_gap": true}, "HSE06": {"crystal's_gap": 0.36, "highest_filled_level": 0.09, "lowest_empty_level": 0.36, "has_gap": true, "bands": [[-0.21, 0.09, 1.0, 0.09, 0.09]]}, "LAK": {"crystal's_gap": 0.26, "highest_filled_level": 0.08, "lowest_empty_level": 0.3, "has_gap": true}}, "structure_in_r²SCAN": {"about": "z is along the line, and y normal to {111}. The atoms nearest to a core are given as element, x, y and z in Å from its middle, and Löwdin charge in e (less the cell's mean). Atoms count as bonded within 1.2 times the crystal's bond, and like ones that share no unlike neighbour within 1.22 times their covalent radii's sum and 1.4 bonds (1.5 if both lack a neighbour).", "cell_ang": [[22.88, -21.16, 2.16], [22.23, 21.16, -2.17], [0.0, 0.0, 8.64]], "one of the two cores": {"period_ang": 8.64, "in_8.64_ang_of_line": {"rings_of_3_4_5_or_7_atoms": {"5": 4, "7": 8}, "atoms_without_their_four_usual_neighbours": {"As bonded to 1 As and 3 In": 2, "In bonded to 3 As and 1 In": 2}}, "shortest_and_longest_bonds_ang": {"In–As": [2.6, 2.79], "As–As": [2.54, 2.54], "In–In": [2.95, 2.95]}, "least_and_greatest_bond_angle_deg": [91, 128], "least_and_greatest_Voronoi_volume_percent_over_the_crystal's": [-3.9, 8.8], "atoms": ["As 0.46 -0.35 7.31 -0.13", "As 0.47 -0.35 4.77 -0.13", "In -1.28 0.91 3.20 0.13", "In -1.31 0.86 0.25 0.13", "In 2.76 0.63 8.44 0.28", "In 0.36 -2.85 3.64 0.28", "In 2.87 0.67 4.38 0.26", "In 0.37 -2.97 7.71 0.26", "As -1.19 3.37 7.89 -0.29", "As -3.57 -0.09 4.19 -0.29", "As -3.71 -0.15 8.56 -0.28", "As -1.18 3.52 3.51 -0.28", "As 3.91 -0.23 2.05 -0.26", "As 1.56 -3.64 1.39 -0.26", "As 2.61 3.20 0.68 -0.28", "As -2.09 -3.61 2.79 -0.28", "As 2.63 3.26 5.04 -0.28", "As 4.22 -0.28 6.40 -0.27", "As -2.15 -3.65 7.07 -0.28", "As 1.71 -3.92 5.67 -0.27", "In 1.30 4.19 7.31 0.28", "In 1.34 4.18 2.95 0.28", "In -3.47 -2.71 4.80 0.28", "In -3.44 -2.75 0.51 0.28", "In -4.83 0.80 6.32 0.28", "In -2.45 4.26 5.76 0.28", "In 4.08 -2.87 1.70 0.27", "In -4.96 0.74 2.05 0.26"]}}, "notes_on_the_results": {"doubts": ["The lowest form here is split into two 30° partials, side by side. "]}, "run_times": ["r²SCAN relaxations of a clean dipole's atoms and cell, in the DFT code, 2 runs (288 atoms): 45 to 51 s each on one H200.", "r²SCAN single point of a clean dipole, with a search for lower electronic states, in the DFT code (288 atoms): 34 s on one H200.", "HSE06 single point of a clean dipole, with a search for lower electronic states, in the DFT code (288 atoms): 47 s on one H200.", "LAK single point of a clean dipole, with a search for lower electronic states, in the DFT code (288 atoms): 42 s on one H200.", "a search for other forms of the cores, with the learned potential PET-MAD, 2 runs (288 atoms): 456 to 591 s each on 16 vCPUs (AMD EPYC).", "r²SCAN single point of the perfect supercell, with a search for lower electronic states, in the DFT code (288 atoms): 27 s on one H200.", "HSE06 single point of the perfect supercell, with a search for lower electronic states, in the DFT code (288 atoms): 36 s on one H200.", "LAK single point of the perfect supercell, with a search for lower electronic states, in the DFT code (288 atoms): 32 s on one H100.", "r²SCAN relaxations of a clean dipole's atoms and cell, in the DFT code, 2 runs (288 atoms): 1,254 to 1,642 s each on 60 vCPUs (Intel Xeon)."]}